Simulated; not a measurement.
{"formula": "Ca3MgIr3", "space_group": "Cmcm", "property": "Bader charges", "method": {"name": "r²SCAN, with Bader's analysis of the density", "program": "our DFT code", "known_error": "In our tests on over 100 crystals, our DFT code's and VASP's mean charges of an element differed by 0.01 e in the median, and by about 0.3 e at most, in perchlorates, where our DFT code's match a calculation with all the electrons."}, "notes": ["Sites are numbered by element in the order of the structure's list, and are given only where an element's atoms differ by 0.05 e or more.", "A Bader charge is not an oxidation state: in a salt it's usually smaller, and in an alloy it also counts how the atoms share the space.", "Our own script averages the atoms' charges, and gives any maximum of the density on a bond between two like atoms of a non-metal or metalloid to those atoms.", "Electrons between the atoms, as in an electride, count as an atom's unless the density has a maximum there.", "The values leave out spin–orbit coupling."], "caution": "The crystal's structure or ground state is in some doubt; see the notes after the results.", "structure": {"cell": {"a": 4.49, "b": 10.437, "c": 13.274}, "sites": [["Ca", "4c", 0, 0.0074, 0.25], ["Ca", "8f", 0, 0.28, 0.6104], ["Mg", "4a", 0, 0, 0], ["Ir", "4c", 0, 0.3155, 0.25], ["Ir", "8f", 0, 0.4338, 0.0866]], "relaxed_in": "r²SCAN", "starting_structure": "a guess, made by putting other elements into another crystal's structure, and relaxing or resizing it with learned potentials"}, "values": {"mean_charges_e": {"Ca": 1.35, "Mg": 1.44, "Ir": -1.83}, "charges_of_unlike_sites_e": {"Ir1": -1.6, "Ir2": -1.94}, "mean_basin_volumes_Å3": {"Ca": 14.4, "Mg": 7.8, "Ir": 34.8}}, "ground_state": {"method": "r²SCAN", "program": "our DFT code", "energy_above_hull_meV_per_atom": 0, "magnetic_order": "antiferromagnetic", "kind_of_order_is_decided_in_this_method": false}, "notes_on_the_results": {"notes": ["The remaining notes are on the crystal's structure and ground state.", "The magnetic order is undecided, since the lowest states are too close to rank with confidence. DFT often gives a metal weak moments that the real one lacks, so this one's may not be real.", "Spin–orbit coupling takes the ground state's density of states at the Fermi level from 0.29 to 0.44 per eV per atom.", "Spin–orbit coupling takes the ground state's largest spin moment from 0.25 to 0.14 μB."]}, "run_times": {"this_property": ["Our DFT code, r²SCAN single point with Bader charges (28 atoms, 144 k-points, spin-polarised): 78 s on 16 vCPUs (AMD EPYC)."]}}